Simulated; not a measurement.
{"series": "Thermal ALD on RhAl(110) with AlI3 and then H2", "what_changes": "the metal's precursor", "about": "These values are gathered from the members' own records, and the series may have further members that aren't given here. A pair of members is compared in the methods that have both. The methods disagree on it if two put it in opposite orders, each by more than any stated margin, and it's otherwise too close to tell if one is within that margin. Signs are counted likewise. A percentage is null where the mean size is within the margin. Agreement between methods doesn't show that they're right.", "quantities": [{"quantity": "the lowest temperature at which the film grows, limited or not, in K", "methods_and_checks": ["Our own mean-field simulations of thermal ALD on one face of the film, every 25 °C from 50 to 650 °C, with rate constants from plane-wave DFT: rev-vdW-DF2's structures and vibrations, and each functional's single points. Doses are 10 Pa of the precursor for 2 s and 100 Pa of each co-reactant for 10 s. optB88-vdW is close kin to rev-vdW-DF2, and RPBE has no dispersion, which can give a molecule a false barrier to landing. The model has only the film's own surface and buries free carbon only where a quantity says so, so it can miss the decomposition that ends a real window. It assumes that by-products never return, so that an uphill cycle can run, that a dose of Si or B limits itself, and that just one layer of a compound film can react in a cycle, and mixes freely. It also assumes that H and a co-reactant's own species don't crowd the precursor's, though in DFT's layers they do. Many windows rest on that, so a note gives rev-vdW-DF2's value with shared crowding where it differs. Each cycle has its own list of steps, whose choice can change a carbon-bearing precursor's growth hundreds of times, and decide whether there is any. A full layer can jam, since a step's products need their whole size in it, which can give a false lack of growth. Growth counts as the film's where it's near its composition, the precursor doesn't go on depositing with its residues, and no one foreign solid stays favoured, with over one atom a nm² of its foreign elements on the face, through all the doses (in unlimited growth, the precursor's) of the last cycle, or of most of the last ones where they swing. One usually is after some dose, so a real film may be impure. Growth doesn't count as self-limited where a longer dose of the precursor, or of a co-reactant with Al or Zn, was found to raise the deposit steeply, to several layers. All four functionals put every checked deposition from a halide, a carbonyl or RuO4 too far uphill, by about half of its enthalpy's mean size, so a lack of growth, or etching, may be false even where they agree. This model missed our pass mark against published processes (70% of each outcome right, and temperatures within 50 K, better than guessing their median and 75% in order). So did an earlier version, whose cases guided its changes. It ran at its own doses, on flat faces, and is fitted to no case, but wasn't built blind to any. Growth counted, self-limited or not, at any temperature that the paper tried, unless one foreign solid stayed favoured. The figures are rev-vdW-DF2's. Its new cases are too few for a pass. Of 6 processes that grew the metal, it grew it in 3, but all of those are just old cases with one more dose. In 6 that grew an oxide or a nitride, it grew no metal, but nothing else either. For 7 precursors, its temperatures of decomposition were a mean 219 K from the published ones (42% of the absolute temperature; +162 K with its sign), or 120 K (23%; +40 K) if their carbon can become graphite, against 85 K for guessing their median. Many of the published ones are only upper bounds, and one is disputed. On the old cases, which are no test of the changes, it grew the metal in 19 of the 24 that did (RPBE in 4, and rev-vdW-DF2 in 2 if every adsorbate crowds every other), and wrongly in 3 of the 11 that didn't. It was off by 78 K (16%; +58 K) in 18 lowest reported temperatures of growth, against 47 K for guessing, and by 267 K (50%; +255 K) in 8 of decomposition, or 126 K (24%; +37 K) with graphite, against 86 K. Temperatures outside 50 to 650 °C count as those ends, and without graphite 9 of the 15 precursors didn't decompose below 650 °C. Most of the processes that grew the metal burn the ligands of Ru, Rh or Ir, and none confirms the model's growth from a chloride, or of a silicide or an aluminide. The model also missed our pass mark on published processes for Co, Cu, Ni, Pt, W and four nitrides, with no silicide or aluminide among them. They were listed beforehand, but the model was then changed after runs on closely related cycles, and a few weren't calculated. In rev-vdW-DF2 it grew the metal in 13 of 15 that did (7 if every adsorbate crowds every other, and 4 in RPBE), though two of those were only a Cu precursor's own decomposition. The count stayed at 13 until more of nitrogen's steps were added, which made it 14, but that came after these results had been seen, so the gain is no test. It grew the metal in just 2 of 12 more that had been set aside as poorer tests. It grew a conducting nitride in 2 of 10 that did, and only from 450 °C. Of 28 that gave an oxide, another nitride or nothing, it wrongly grew the conductor in 11 (4 with that crowding), and nothing in 14. With O₂ or O₃ as the only co-reactant, all 12 processes of Co, Cu, Ni and W really gave oxides, but it gave the metal in 7. It was off by a mean 122 K (23% of the absolute temperature; +89 K with its sign) in 11 lowest reported temperatures of growth, most of all on the nitrides, against 79 K for guessing their median. In 11 temperatures of decomposition, many only bounds and none on Cu or Ni, it was off by 264 K (51%; +264 K), or 135 K (26%; +84 K) with graphite, against 66 K. Those figures count as 650 °C the 2 that didn't grow below that, and the 7 that didn't decompose (1 with graphite)."], "members": [{"member": "Rh(C2H4)2Cp", "note": "None up to 923 K in RPBE. With shared crowding, 623 K. The model keeps such atoms on top, for another dose to remove, so a real film may be less pure, or that solid. The precursor's carbon has no sink in the model's main runs, so any that stays shuts the face, and limits the growth by assumption. A lack of deposition by the precursor alone, or a window's upper end, is therefore no sign that it's stable. In the other limit, if its carbon can also become graphite with no barrier, which may be too easy, the precursor alone first goes on depositing at 425 °C in rev-vdW-DF2. Only bare C atoms and chains become graphite, so any other fragments can jam the face, and delay that by over 100 K.", "rev-vdW-DF2": 423.0, "r²SCAN+rVV10": 473.0, "optB88-vdW": 448.0}, {"member": "Rh(CH2CHCH2)(CO)2", "note": "With shared crowding, 423 K. The cycles already deposit from 498 K in r²SCAN+rVV10 (solid Al2O3) and 448 K in optB88-vdW (solid C), and only the favouring of that solid keeps this from counting. How much of it would form wasn't calculated. At 300 °C rev-vdW-DF2 favours solid C after Rh(CH2CHCH2)(CO)2, by 1.91 eV an atom; and C after AlI3, by 1.90 eV an atom. The model keeps such atoms on top, for another dose to remove, so a real film may be less pure, or that solid. The precursor's carbon has no sink in the model's main runs, so any that stays shuts the face, and limits the growth by assumption. A lack of deposition by the precursor alone, or a window's upper end, is therefore no sign that it's stable. In the other limit, if its carbon can also become graphite with no barrier, which may be too easy, the precursor alone first goes on depositing at 375 °C in rev-vdW-DF2. Only bare C atoms and chains become graphite, so any other fragments can jam the face, and delay that by over 100 K.", "rev-vdW-DF2": 398.0, "r²SCAN+rVV10": 523.0, "optB88-vdW": 473.0, "RPBE": 448.0}, {"member": "Rh(CH2CHCH2)3", "note": "None up to 923 K in RPBE. With shared crowding, 698 K. The model keeps such atoms on top, for another dose to remove, so a real film may be less pure, or that solid. The precursor's carbon has no sink in the model's main runs, so any that stays shuts the face, and limits the growth by assumption. A lack of deposition by the precursor alone, or a window's upper end, is therefore no sign that it's stable. In the other limit, if its carbon can also become graphite with no barrier, which may be too easy, the precursor alone first goes on depositing at 325 °C in rev-vdW-DF2. Only bare C atoms and chains become graphite, so any other fragments can jam the face, and delay that by over 100 K.", "rev-vdW-DF2": 398.0, "r²SCAN+rVV10": 473.0, "optB88-vdW": 398.0}, {"member": "Rh(Me-amd)(CO)2", "note": "None up to 923 K in rev-vdW-DF2, r²SCAN+rVV10 and optB88-vdW. The cycles already deposit from 723 K in rev-vdW-DF2 (solid C), 798 K in r²SCAN+rVV10 (solid C) and 673 K in optB88-vdW (solid C), and only the favouring of that solid keeps this from counting. How much of it would form wasn't calculated. Any metal from the precursor by itself grows at this compound face's rates, though it would soon cover the face, so such growth may be false. As the precursor lands, a ligand already lets go of much of its hold on the metal, so its binding includes that, and its first barriers aren't those of the whole molecule. Whether a search finds such a form is partly chance, and can make similar precursors' binding differ by over 2 eV. The precursor's carbon has no sink in the model's main runs, so any that stays shuts the face, and limits the growth by assumption. A lack of deposition by the precursor alone, or a window's upper end, is therefore no sign that it's stable. In the other limit, if its carbon can also become graphite with no barrier, which may be too easy, the precursor alone first goes on depositing at 100 °C in rev-vdW-DF2. Only bare C atoms and chains become graphite, so any other fragments can jam the face, and delay that by over 100 K.", "RPBE": 748.0}, {"member": "Rh(acac)(CO)2", "note": "None up to 923 K in optB88-vdW. The cycles already deposit from 398 K in rev-vdW-DF2 (solid Al2O3), 448 K in r²SCAN+rVV10 (solid Al2O3), 573 K in optB88-vdW (solid Al2O3) and 623 K in RPBE (solid Al2O3), and only the favouring of that solid keeps this from counting. How much of it would form wasn't calculated. The precursor's carbon has no sink in the model's main runs, so any that stays shuts the face, and limits the growth by assumption. A lack of deposition by the precursor alone, or a window's upper end, is therefore no sign that it's stable. In the other limit, if its carbon can also become graphite with no barrier, which may be too easy, the precursor alone still stops up to 650 °C in rev-vdW-DF2. Other residues, or fragments that don't reach bare C, can still shut the face, so that is no sign of stability either. Near or below the simulated amounts of O*, DFT's layers rebuild the face or react, so their saturation is unsure, and a real face may go on reacting.", "rev-vdW-DF2": 823.0, "r²SCAN+rVV10": 848.0, "RPBE": 773.0}, {"member": "Rh(acac)3", "note": "None up to 923 K in RPBE. With shared crowding, 873 K. The cycles already deposit from 723 K in rev-vdW-DF2 (solid Al2O3), 773 K in r²SCAN+rVV10 (solid Al2O3) and 848 K in optB88-vdW (solid Al2O3), and only the favouring of that solid keeps this from counting. How much of it would form wasn't calculated. The precursor's carbon has no sink in the model's main runs, so any that stays shuts the face, and limits the growth by assumption. A lack of deposition by the precursor alone, or a window's upper end, is therefore no sign that it's stable. In the other limit, if its carbon can also become graphite with no barrier, which may be too easy, the precursor alone still stops up to 650 °C in rev-vdW-DF2. Other residues, or fragments that don't reach bare C, can still shut the face, so that is no sign of stability either.", "rev-vdW-DF2": 773.0, "r²SCAN+rVV10": 823.0, "optB88-vdW": 923.0}, {"member": "RhCl3", "note": "With shared crowding, 848 K. Any metal from the precursor by itself grows at this compound face's rates, though it would soon cover the face, so such growth may be false. In rev-vdW-DF2, if it is as volatile as RhI3, RhCl3's dose is over 10,000 times its vapour pressure at 50 to 575 °C, so it would probably just condense there. The model doesn't let it, so any growth there may be false. Near or below the simulated amounts of Cl*, DFT's layers rebuild the face or react, so their saturation is unsure, and a real face may go on reacting.", "rev-vdW-DF2": 423.0, "r²SCAN+rVV10": 473.0, "optB88-vdW": 448.0, "RPBE": 823.0}, {"member": "RhCp(CO)2", "note": "With shared crowding, 598 K. The model keeps such atoms on top, for another dose to remove, so a real film may be less pure, or that solid. The precursor's carbon has no sink in the model's main runs, so any that stays shuts the face, and limits the growth by assumption. A lack of deposition by the precursor alone, or a window's upper end, is therefore no sign that it's stable. In the other limit, if its carbon can also become graphite with no barrier, which may be too easy, the precursor alone first goes on depositing at 475 °C in rev-vdW-DF2. Only bare C atoms and chains become graphite, so any other fragments can jam the face, and delay that by over 100 K.", "rev-vdW-DF2": 423.0, "r²SCAN+rVV10": 498.0, "optB88-vdW": 448.0, "RPBE": 498.0}, {"member": "RhF6", "note": "With shared crowding, none. The cycles already deposit from 498 K in r²SCAN+rVV10 (solid AlF3), and only the favouring of that solid keeps this from counting. How much of it would form wasn't calculated. The model keeps such atoms on top, for another dose to remove, so a real film may be less pure, or that solid. That rate is an upper bound, and the pressure can be several powers of ten off, so any etching, onset or end of growth there is unsure. At 325 to 375 °C in rev-vdW-DF2; 325 to 400 °C in optB88-vdW the cycles don't settle, but swing, and their mean is given. Such swings need the model's uniform layer, and may not be real. In rev-vdW-DF2 at 325 to 375 °C a dose converts or removes nearly all of the main solid in the one layer within reach, so with a deeper reach it might go on. Near or below the simulated amounts of F*, DFT's layers rebuild the face or react, so their saturation is unsure, and a real face may go on reacting.", "rev-vdW-DF2": 448.0, "r²SCAN+rVV10": 523.0, "optB88-vdW": 498.0, "RPBE": 473.0}, {"member": "RhH(PF3)4", "note": "None up to 923 K in r²SCAN+rVV10 and RPBE. With shared crowding, none. The cycles already deposit from 473 K in r²SCAN+rVV10 (solid Rh2P), and only the favouring of that solid keeps this from counting. How much of it would form wasn't calculated. At 600 °C rev-vdW-DF2 favours solid Rh2P after RhH(PF3)4, by 0.40 eV an atom. The model keeps such atoms on top, for another dose to remove, so a real film may be less pure, or that solid. Any metal from the precursor by itself grows at this compound face's rates, though it would soon cover the face, so such growth may be false. That rate is an upper bound, and the pressure can be several powers of ten off, so any etching, onset or end of growth there is unsure. Growth counts as self-limited at 575 to 650 °C in r²SCAN+rVV10, though it's unlimited at a lower temperature. Only thresholds tell the two apart, so it may still rise in step with the dose.", "rev-vdW-DF2": 873.0, "optB88-vdW": 798.0}, {"member": "[RhCl(CO)2]2", "note": "With shared crowding, 498 K. Any metal from the precursor by itself grows at this compound face's rates, though it would soon cover the face, so such growth may be false. The precursor's carbon has no sink in the model's main runs, so any that stays shuts the face, and limits the growth by assumption. A lack of deposition by the precursor alone, or a window's upper end, is therefore no sign that it's stable. Only bare C atoms and chains become graphite, so any other fragments can jam the face, and delay that by over 100 K. RhCl3 (which is assumed to be as volatile as RhI3) leaves as fast as its vapour pressure in the model allows at 475 to 575 °C in rev-vdW-DF2; 550 to 650 °C in r²SCAN+rVV10; 525 to 600 °C in optB88-vdW. That rate is an upper bound, and the pressure can be several powers of ten off, so any etching, onset or end of growth there is unsure. Growth counts as self-limited at 375 °C in r²SCAN+rVV10, but may not be saturated, since at up to 100 K less the deposit rises steeply with a longer dose. In rev-vdW-DF2 at 325 to 400 °C a dose converts or removes nearly all of the main solid in the one layer within reach, so with a deeper reach it might go on.", "rev-vdW-DF2": 423.0, "r²SCAN+rVV10": 473.0, "optB88-vdW": 448.0, "RPBE": 498.0}, {"member": "[RhCl(PF3)2]2", "note": "With shared crowding, 473 K. The model keeps such atoms on top, for another dose to remove, so a real film may be less pure, or that solid. Any metal from the precursor by itself grows at this compound face's rates, though it would soon cover the face, so such growth may be false. AlF3 leaves as fast as its vapour pressure in the model allows at 500 to 575 °C in r²SCAN+rVV10; 425 to 450 °C in optB88-vdW. That rate is an upper bound, and the pressure can be several powers of ten off, so any etching, onset or end of growth there is unsure. Growth counts as self-limited at 450 to 475 °C in optB88-vdW; 450 to 475 °C in RPBE, though it's unlimited at a lower temperature. Only thresholds tell the two apart, so it may still rise in step with the dose. In rev-vdW-DF2 at 325 to 400 °C a dose converts or removes nearly all of the main solid in the one layer within reach, so with a deeper reach it might go on.", "rev-vdW-DF2": 448.0, "r²SCAN+rVV10": 498.0, "optB88-vdW": 473.0, "RPBE": 498.0}], "agreement": {"margin": 25.0, "all methods but RPBE": {"on_each_member's_sign": {"agree": 11, "disagree": 0}, "on_each_pair's_order": {"agree": 25, "disagree": 1, "too_close_to_tell": 28}}, "all methods": {"on_each_member's_sign": {"agree": 11, "disagree": 0}, "on_each_pair's_order": {"agree": 24, "disagree": 5, "too_close_to_tell": 25}}, "r²SCAN+rVV10 against rev-vdW-DF2": {"on_each_member's_sign": {"agree": 10, "disagree": 0}, "on_each_pair's_order": {"agree": 17, "disagree": 0, "too_close_to_tell": 28}, "mean_difference": 62.5, "mean_absolute_difference_as_percent_of_the_mean_size": 12.6, "mean_absolute_difference_in_changes_between_members_as_percent_of_their_mean_size": 19.2}, "optB88-vdW against rev-vdW-DF2": {"on_each_member's_sign": {"agree": 10, "disagree": 0}, "on_each_pair's_order": {"agree": 18, "disagree": 1, "too_close_to_tell": 26}, "mean_difference": 32.5, "mean_absolute_difference_as_percent_of_the_mean_size": 9.4, "mean_absolute_difference_in_changes_between_members_as_percent_of_their_mean_size": 37.7}, "RPBE against rev-vdW-DF2": {"on_each_member's_sign": {"agree": 7, "disagree": 0}, "on_each_pair's_order": {"agree": 6, "disagree": 1, "too_close_to_tell": 14}, "mean_difference": 89.3, "mean_absolute_difference_as_percent_of_the_mean_size": 21.4, "mean_absolute_difference_in_changes_between_members_as_percent_of_their_mean_size": 109.3}}}, {"quantity": "the lowest temperature at which the precursor by itself goes on depositing its metal, or a carbide, nitride, oxide or phosphide of it, in K", "methods_and_checks": ["Our own mean-field simulations of thermal ALD on one face of the film, every 25 °C from 50 to 650 °C, with rate constants from plane-wave DFT: rev-vdW-DF2's structures and vibrations, and each functional's single points. Doses are 10 Pa of the precursor for 2 s and 100 Pa of each co-reactant for 10 s. optB88-vdW is close kin to rev-vdW-DF2, and RPBE has no dispersion, which can give a molecule a false barrier to landing. The model has only the film's own surface and buries free carbon only where a quantity says so, so it can miss the decomposition that ends a real window. It assumes that by-products never return, so that an uphill cycle can run, that a dose of Si or B limits itself, and that just one layer of a compound film can react in a cycle, and mixes freely. It also assumes that H and a co-reactant's own species don't crowd the precursor's, though in DFT's layers they do. Many windows rest on that, so a note gives rev-vdW-DF2's value with shared crowding where it differs. Each cycle has its own list of steps, whose choice can change a carbon-bearing precursor's growth hundreds of times, and decide whether there is any. A full layer can jam, since a step's products need their whole size in it, which can give a false lack of growth. Growth counts as the film's where it's near its composition, the precursor doesn't go on depositing with its residues, and no one foreign solid stays favoured, with over one atom a nm² of its foreign elements on the face, through all the doses (in unlimited growth, the precursor's) of the last cycle, or of most of the last ones where they swing. One usually is after some dose, so a real film may be impure. Growth doesn't count as self-limited where a longer dose of the precursor, or of a co-reactant with Al or Zn, was found to raise the deposit steeply, to several layers. All four functionals put every checked deposition from a halide, a carbonyl or RuO4 too far uphill, by about half of its enthalpy's mean size, so a lack of growth, or etching, may be false even where they agree. This model missed our pass mark against published processes (70% of each outcome right, and temperatures within 50 K, better than guessing their median and 75% in order). So did an earlier version, whose cases guided its changes. It ran at its own doses, on flat faces, and is fitted to no case, but wasn't built blind to any. Growth counted, self-limited or not, at any temperature that the paper tried, unless one foreign solid stayed favoured. The figures are rev-vdW-DF2's. Its new cases are too few for a pass. Of 6 processes that grew the metal, it grew it in 3, but all of those are just old cases with one more dose. In 6 that grew an oxide or a nitride, it grew no metal, but nothing else either. For 7 precursors, its temperatures of decomposition were a mean 219 K from the published ones (42% of the absolute temperature; +162 K with its sign), or 120 K (23%; +40 K) if their carbon can become graphite, against 85 K for guessing their median. Many of the published ones are only upper bounds, and one is disputed. On the old cases, which are no test of the changes, it grew the metal in 19 of the 24 that did (RPBE in 4, and rev-vdW-DF2 in 2 if every adsorbate crowds every other), and wrongly in 3 of the 11 that didn't. It was off by 78 K (16%; +58 K) in 18 lowest reported temperatures of growth, against 47 K for guessing, and by 267 K (50%; +255 K) in 8 of decomposition, or 126 K (24%; +37 K) with graphite, against 86 K. Temperatures outside 50 to 650 °C count as those ends, and without graphite 9 of the 15 precursors didn't decompose below 650 °C. Most of the processes that grew the metal burn the ligands of Ru, Rh or Ir, and none confirms the model's growth from a chloride, or of a silicide or an aluminide. The model also missed our pass mark on published processes for Co, Cu, Ni, Pt, W and four nitrides, with no silicide or aluminide among them. They were listed beforehand, but the model was then changed after runs on closely related cycles, and a few weren't calculated. In rev-vdW-DF2 it grew the metal in 13 of 15 that did (7 if every adsorbate crowds every other, and 4 in RPBE), though two of those were only a Cu precursor's own decomposition. The count stayed at 13 until more of nitrogen's steps were added, which made it 14, but that came after these results had been seen, so the gain is no test. It grew the metal in just 2 of 12 more that had been set aside as poorer tests. It grew a conducting nitride in 2 of 10 that did, and only from 450 °C. Of 28 that gave an oxide, another nitride or nothing, it wrongly grew the conductor in 11 (4 with that crowding), and nothing in 14. With O₂ or O₃ as the only co-reactant, all 12 processes of Co, Cu, Ni and W really gave oxides, but it gave the metal in 7. It was off by a mean 122 K (23% of the absolute temperature; +89 K with its sign) in 11 lowest reported temperatures of growth, most of all on the nitrides, against 79 K for guessing their median. In 11 temperatures of decomposition, many only bounds and none on Cu or Ni, it was off by 264 K (51%; +264 K), or 135 K (26%; +84 K) with graphite, against 66 K. Those figures count as 650 °C the 2 that didn't grow below that, and the 7 that didn't decompose (1 with graphite)."], "members": [{"member": "Rh(C2H4)2Cp", "note": "No temperature can be given in rev-vdW-DF2, r²SCAN+rVV10, optB88-vdW and RPBE. The precursor's carbon has no sink in the model's main runs, so any that stays shuts the face, and limits the growth by assumption. A lack of deposition by the precursor alone, or a window's upper end, is therefore no sign that it's stable. In the other limit, if its carbon can also become graphite with no barrier, which may be too easy, the precursor alone first goes on depositing at 425 °C in rev-vdW-DF2. Only bare C atoms and chains become graphite, so any other fragments can jam the face, and delay that by over 100 K."}, {"member": "Rh(CH2CHCH2)(CO)2", "note": "No temperature can be given in rev-vdW-DF2, r²SCAN+rVV10, optB88-vdW and RPBE. With shared crowding, 623 K. The precursor's carbon has no sink in the model's main runs, so any that stays shuts the face, and limits the growth by assumption. A lack of deposition by the precursor alone, or a window's upper end, is therefore no sign that it's stable. In the other limit, if its carbon can also become graphite with no barrier, which may be too easy, the precursor alone first goes on depositing at 375 °C in rev-vdW-DF2. Only bare C atoms and chains become graphite, so any other fragments can jam the face, and delay that by over 100 K."}, {"member": "Rh(CH2CHCH2)3", "note": "No temperature can be given in rev-vdW-DF2, r²SCAN+rVV10, optB88-vdW and RPBE. The precursor's carbon has no sink in the model's main runs, so any that stays shuts the face, and limits the growth by assumption. A lack of deposition by the precursor alone, or a window's upper end, is therefore no sign that it's stable. In the other limit, if its carbon can also become graphite with no barrier, which may be too easy, the precursor alone first goes on depositing at 325 °C in rev-vdW-DF2. Only bare C atoms and chains become graphite, so any other fragments can jam the face, and delay that by over 100 K."}, {"member": "Rh(Me-amd)(CO)2", "note": "Any metal from the precursor by itself grows at this compound face's rates, though it would soon cover the face, so such growth may be false. As the precursor lands, a ligand already lets go of much of its hold on the metal, so its binding includes that, and its first barriers aren't those of the whole molecule. Whether a search finds such a form is partly chance, and can make similar precursors' binding differ by over 2 eV. The precursor's carbon has no sink in the model's main runs, so any that stays shuts the face, and limits the growth by assumption. A lack of deposition by the precursor alone, or a window's upper end, is therefore no sign that it's stable. In the other limit, if its carbon can also become graphite with no barrier, which may be too easy, the precursor alone first goes on depositing at 100 °C in rev-vdW-DF2. Only bare C atoms and chains become graphite, so any other fragments can jam the face, and delay that by over 100 K.", "rev-vdW-DF2": 373.0, "r²SCAN+rVV10": 373.0, "optB88-vdW": 348.0, "RPBE": 348.0}, {"member": "Rh(acac)(CO)2", "note": "No temperature can be given in rev-vdW-DF2, r²SCAN+rVV10, optB88-vdW and RPBE. The precursor's carbon has no sink in the model's main runs, so any that stays shuts the face, and limits the growth by assumption. A lack of deposition by the precursor alone, or a window's upper end, is therefore no sign that it's stable. In the other limit, if its carbon can also become graphite with no barrier, which may be too easy, the precursor alone still stops up to 650 °C in rev-vdW-DF2. Other residues, or fragments that don't reach bare C, can still shut the face, so that is no sign of stability either. Near or below the simulated amounts of O*, DFT's layers rebuild the face or react, so their saturation is unsure, and a real face may go on reacting."}, {"member": "Rh(acac)3", "note": "No temperature can be given in rev-vdW-DF2, r²SCAN+rVV10, optB88-vdW and RPBE. The precursor's carbon has no sink in the model's main runs, so any that stays shuts the face, and limits the growth by assumption. A lack of deposition by the precursor alone, or a window's upper end, is therefore no sign that it's stable. In the other limit, if its carbon can also become graphite with no barrier, which may be too easy, the precursor alone still stops up to 650 °C in rev-vdW-DF2. Other residues, or fragments that don't reach bare C, can still shut the face, so that is no sign of stability either."}, {"member": "RhCl3", "note": "Any metal from the precursor by itself grows at this compound face's rates, though it would soon cover the face, so such growth may be false. In rev-vdW-DF2, if it is as volatile as RhI3, RhCl3's dose is over 10,000 times its vapour pressure at 50 to 575 °C, so it would probably just condense there. The model doesn't let it, so any growth there may be false. Near or below the simulated amounts of Cl*, DFT's layers rebuild the face or react, so their saturation is unsure, and a real face may go on reacting.", "rev-vdW-DF2": 448.0, "r²SCAN+rVV10": 523.0, "optB88-vdW": 473.0, "RPBE": 398.0}, {"member": "RhCp(CO)2", "note": "No temperature can be given in rev-vdW-DF2, r²SCAN+rVV10, optB88-vdW and RPBE. The precursor's carbon has no sink in the model's main runs, so any that stays shuts the face, and limits the growth by assumption. A lack of deposition by the precursor alone, or a window's upper end, is therefore no sign that it's stable. In the other limit, if its carbon can also become graphite with no barrier, which may be too easy, the precursor alone first goes on depositing at 475 °C in rev-vdW-DF2. Only bare C atoms and chains become graphite, so any other fragments can jam the face, and delay that by over 100 K."}, {"member": "RhF6", "note": "None up to 923 K in rev-vdW-DF2, r²SCAN+rVV10, optB88-vdW and RPBE. That rate is an upper bound, and the pressure can be several powers of ten off, so any etching, onset or end of growth there is unsure. Near or below the simulated amounts of F*, DFT's layers rebuild the face or react, so their saturation is unsure, and a real face may go on reacting."}, {"member": "RhH(PF3)4", "note": "None up to 923 K in rev-vdW-DF2, optB88-vdW and RPBE. Any metal from the precursor by itself grows at this compound face's rates, though it would soon cover the face, so such growth may be false. AlF3 leaves as fast as its vapour pressure in the model allows at 375 °C in rev-vdW-DF2; 425 °C in optB88-vdW. That rate is an upper bound, and the pressure can be several powers of ten off, so any etching, onset or end of growth there is unsure.", "r²SCAN+rVV10": 473.0}, {"member": "[RhCl(CO)2]2", "note": "Any metal from the precursor by itself grows at this compound face's rates, though it would soon cover the face, so such growth may be false. The precursor's carbon has no sink in the model's main runs, so any that stays shuts the face, and limits the growth by assumption. A lack of deposition by the precursor alone, or a window's upper end, is therefore no sign that it's stable. Only bare C atoms and chains become graphite, so any other fragments can jam the face, and delay that by over 100 K. RhCl3 (which is assumed to be as volatile as RhI3) leaves as fast as its vapour pressure in the model allows at 475 to 575 °C in rev-vdW-DF2; 550 to 650 °C in r²SCAN+rVV10; 525 to 600 °C in optB88-vdW. That rate is an upper bound, and the pressure can be several powers of ten off, so any etching, onset or end of growth there is unsure.", "rev-vdW-DF2": 523.0, "r²SCAN+rVV10": 573.0, "optB88-vdW": 548.0, "RPBE": 498.0}, {"member": "[RhCl(PF3)2]2", "note": "Any metal from the precursor by itself grows at this compound face's rates, though it would soon cover the face, so such growth may be false.", "rev-vdW-DF2": 673.0, "r²SCAN+rVV10": 748.0, "optB88-vdW": 673.0, "RPBE": 673.0}], "agreement": {"margin": 25.0, "all methods but RPBE": {"on_each_member's_sign": {"agree": 4, "disagree": 0}, "on_each_pair's_order": {"agree": 6, "disagree": 0}}, "all methods": {"on_each_member's_sign": {"agree": 4, "disagree": 0}, "on_each_pair's_order": {"agree": 6, "disagree": 0}}, "rev-vdW-DF2 against r²SCAN+rVV10": {"on_each_member's_sign": {"agree": 4, "disagree": 0}, "on_each_pair's_order": {"agree": 6, "disagree": 0}, "mean_absolute_difference_as_percent_of_the_mean_size": 9.0, "mean_absolute_difference_in_changes_between_members_as_percent_of_their_mean_size": 21.3}, "optB88-vdW against r²SCAN+rVV10": {"on_each_member's_sign": {"agree": 4, "disagree": 0}, "on_each_pair's_order": {"agree": 6, "disagree": 0}, "mean_difference": -43.8, "mean_absolute_difference_as_percent_of_the_mean_size": 7.9, "mean_absolute_difference_in_changes_between_members_as_percent_of_their_mean_size": 14.9}, "RPBE against r²SCAN+rVV10": {"on_each_member's_sign": {"agree": 4, "disagree": 0}, "on_each_pair's_order": {"agree": 6, "disagree": 0}, "mean_absolute_difference_as_percent_of_the_mean_size": 13.5, "mean_absolute_difference_in_changes_between_members_as_percent_of_their_mean_size": 25.5}}}, {"quantity": "the lowest temperature at which one dose of the precursor by itself leaves a C atom a nm² in broken ligands, in K", "methods_and_checks": ["Our own mean-field simulations of thermal ALD on one face of the film, every 25 °C from 50 to 650 °C, with rate constants from plane-wave DFT: rev-vdW-DF2's structures and vibrations, and each functional's single points. Doses are 10 Pa of the precursor for 2 s and 100 Pa of each co-reactant for 10 s. optB88-vdW is close kin to rev-vdW-DF2, and RPBE has no dispersion, which can give a molecule a false barrier to landing. The model has only the film's own surface and buries free carbon only where a quantity says so, so it can miss the decomposition that ends a real window. It assumes that by-products never return, so that an uphill cycle can run, that a dose of Si or B limits itself, and that just one layer of a compound film can react in a cycle, and mixes freely. It also assumes that H and a co-reactant's own species don't crowd the precursor's, though in DFT's layers they do. Many windows rest on that, so a note gives rev-vdW-DF2's value with shared crowding where it differs. Each cycle has its own list of steps, whose choice can change a carbon-bearing precursor's growth hundreds of times, and decide whether there is any. A full layer can jam, since a step's products need their whole size in it, which can give a false lack of growth. Growth counts as the film's where it's near its composition, the precursor doesn't go on depositing with its residues, and no one foreign solid stays favoured, with over one atom a nm² of its foreign elements on the face, through all the doses (in unlimited growth, the precursor's) of the last cycle, or of most of the last ones where they swing. One usually is after some dose, so a real film may be impure. Growth doesn't count as self-limited where a longer dose of the precursor, or of a co-reactant with Al or Zn, was found to raise the deposit steeply, to several layers. All four functionals put every checked deposition from a halide, a carbonyl or RuO4 too far uphill, by about half of its enthalpy's mean size, so a lack of growth, or etching, may be false even where they agree. This model missed our pass mark against published processes (70% of each outcome right, and temperatures within 50 K, better than guessing their median and 75% in order). So did an earlier version, whose cases guided its changes. It ran at its own doses, on flat faces, and is fitted to no case, but wasn't built blind to any. Growth counted, self-limited or not, at any temperature that the paper tried, unless one foreign solid stayed favoured. The figures are rev-vdW-DF2's. Its new cases are too few for a pass. Of 6 processes that grew the metal, it grew it in 3, but all of those are just old cases with one more dose. In 6 that grew an oxide or a nitride, it grew no metal, but nothing else either. For 7 precursors, its temperatures of decomposition were a mean 219 K from the published ones (42% of the absolute temperature; +162 K with its sign), or 120 K (23%; +40 K) if their carbon can become graphite, against 85 K for guessing their median. Many of the published ones are only upper bounds, and one is disputed. On the old cases, which are no test of the changes, it grew the metal in 19 of the 24 that did (RPBE in 4, and rev-vdW-DF2 in 2 if every adsorbate crowds every other), and wrongly in 3 of the 11 that didn't. It was off by 78 K (16%; +58 K) in 18 lowest reported temperatures of growth, against 47 K for guessing, and by 267 K (50%; +255 K) in 8 of decomposition, or 126 K (24%; +37 K) with graphite, against 86 K. Temperatures outside 50 to 650 °C count as those ends, and without graphite 9 of the 15 precursors didn't decompose below 650 °C. Most of the processes that grew the metal burn the ligands of Ru, Rh or Ir, and none confirms the model's growth from a chloride, or of a silicide or an aluminide. The model also missed our pass mark on published processes for Co, Cu, Ni, Pt, W and four nitrides, with no silicide or aluminide among them. They were listed beforehand, but the model was then changed after runs on closely related cycles, and a few weren't calculated. In rev-vdW-DF2 it grew the metal in 13 of 15 that did (7 if every adsorbate crowds every other, and 4 in RPBE), though two of those were only a Cu precursor's own decomposition. The count stayed at 13 until more of nitrogen's steps were added, which made it 14, but that came after these results had been seen, so the gain is no test. It grew the metal in just 2 of 12 more that had been set aside as poorer tests. It grew a conducting nitride in 2 of 10 that did, and only from 450 °C. Of 28 that gave an oxide, another nitride or nothing, it wrongly grew the conductor in 11 (4 with that crowding), and nothing in 14. With O₂ or O₃ as the only co-reactant, all 12 processes of Co, Cu, Ni and W really gave oxides, but it gave the metal in 7. It was off by a mean 122 K (23% of the absolute temperature; +89 K with its sign) in 11 lowest reported temperatures of growth, most of all on the nitrides, against 79 K for guessing their median. In 11 temperatures of decomposition, many only bounds and none on Cu or Ni, it was off by 264 K (51%; +264 K), or 135 K (26%; +84 K) with graphite, against 66 K. Those figures count as 650 °C the 2 that didn't grow below that, and the 7 that didn't decompose (1 with graphite)."], "members": [{"member": "Rh(C2H4)2Cp", "note": "None up to 923 K in RPBE. Perhaps lower in rev-vdW-DF2, r²SCAN+rVV10 and optB88-vdW. The precursor's carbon has no sink in the model's main runs, so any that stays shuts the face, and limits the growth by assumption. A lack of deposition by the precursor alone, or a window's upper end, is therefore no sign that it's stable. In the other limit, if its carbon can also become graphite with no barrier, which may be too easy, the precursor alone first goes on depositing at 425 °C in rev-vdW-DF2. Only bare C atoms and chains become graphite, so any other fragments can jam the face, and delay that by over 100 K.", "rev-vdW-DF2": 323.0, "r²SCAN+rVV10": 323.0, "optB88-vdW": 323.0}, {"member": "Rh(CH2CHCH2)(CO)2", "note": "With shared crowding, 423 K. The precursor's carbon has no sink in the model's main runs, so any that stays shuts the face, and limits the growth by assumption. A lack of deposition by the precursor alone, or a window's upper end, is therefore no sign that it's stable. In the other limit, if its carbon can also become graphite with no barrier, which may be too easy, the precursor alone first goes on depositing at 375 °C in rev-vdW-DF2. Only bare C atoms and chains become graphite, so any other fragments can jam the face, and delay that by over 100 K.", "rev-vdW-DF2": 398.0, "r²SCAN+rVV10": 348.0, "optB88-vdW": 423.0, "RPBE": 398.0}, {"member": "Rh(CH2CHCH2)3", "note": "None up to 923 K in RPBE. Perhaps lower in rev-vdW-DF2, r²SCAN+rVV10 and optB88-vdW. The precursor's carbon has no sink in the model's main runs, so any that stays shuts the face, and limits the growth by assumption. A lack of deposition by the precursor alone, or a window's upper end, is therefore no sign that it's stable. In the other limit, if its carbon can also become graphite with no barrier, which may be too easy, the precursor alone first goes on depositing at 325 °C in rev-vdW-DF2. Only bare C atoms and chains become graphite, so any other fragments can jam the face, and delay that by over 100 K.", "rev-vdW-DF2": 323.0, "r²SCAN+rVV10": 323.0, "optB88-vdW": 323.0}, {"member": "Rh(Me-amd)(CO)2", "note": "With shared crowding, 323 K. Any metal from the precursor by itself grows at this compound face's rates, though it would soon cover the face, so such growth may be false. As the precursor lands, a ligand already lets go of much of its hold on the metal, so its binding includes that, and its first barriers aren't those of the whole molecule. Whether a search finds such a form is partly chance, and can make similar precursors' binding differ by over 2 eV. The precursor's carbon has no sink in the model's main runs, so any that stays shuts the face, and limits the growth by assumption. A lack of deposition by the precursor alone, or a window's upper end, is therefore no sign that it's stable. In the other limit, if its carbon can also become graphite with no barrier, which may be too easy, the precursor alone first goes on depositing at 100 °C in rev-vdW-DF2. Only bare C atoms and chains become graphite, so any other fragments can jam the face, and delay that by over 100 K.", "rev-vdW-DF2": 448.0, "r²SCAN+rVV10": 548.0, "optB88-vdW": 398.0, "RPBE": 773.0}, {"member": "Rh(acac)(CO)2", "note": "Perhaps lower in rev-vdW-DF2, r²SCAN+rVV10, optB88-vdW and RPBE. The precursor's carbon has no sink in the model's main runs, so any that stays shuts the face, and limits the growth by assumption. A lack of deposition by the precursor alone, or a window's upper end, is therefore no sign that it's stable. In the other limit, if its carbon can also become graphite with no barrier, which may be too easy, the precursor alone still stops up to 650 °C in rev-vdW-DF2. Other residues, or fragments that don't reach bare C, can still shut the face, so that is no sign of stability either. Near or below the simulated amounts of O*, DFT's layers rebuild the face or react, so their saturation is unsure, and a real face may go on reacting.", "rev-vdW-DF2": 323.0, "r²SCAN+rVV10": 323.0, "optB88-vdW": 323.0, "RPBE": 323.0}, {"member": "Rh(acac)3", "note": "None up to 923 K in RPBE. Perhaps lower in optB88-vdW. The precursor's carbon has no sink in the model's main runs, so any that stays shuts the face, and limits the growth by assumption. A lack of deposition by the precursor alone, or a window's upper end, is therefore no sign that it's stable. In the other limit, if its carbon can also become graphite with no barrier, which may be too easy, the precursor alone still stops up to 650 °C in rev-vdW-DF2. Other residues, or fragments that don't reach bare C, can still shut the face, so that is no sign of stability either.", "rev-vdW-DF2": 348.0, "r²SCAN+rVV10": 373.0, "optB88-vdW": 323.0}, {"member": "RhCp(CO)2", "note": "With shared crowding, 498 K. The precursor's carbon has no sink in the model's main runs, so any that stays shuts the face, and limits the growth by assumption. A lack of deposition by the precursor alone, or a window's upper end, is therefore no sign that it's stable. In the other limit, if its carbon can also become graphite with no barrier, which may be too easy, the precursor alone first goes on depositing at 475 °C in rev-vdW-DF2. Only bare C atoms and chains become graphite, so any other fragments can jam the face, and delay that by over 100 K.", "rev-vdW-DF2": 423.0, "r²SCAN+rVV10": 398.0, "optB88-vdW": 473.0, "RPBE": 523.0}, {"member": "[RhCl(CO)2]2", "note": "None up to 923 K in rev-vdW-DF2, r²SCAN+rVV10, optB88-vdW and RPBE. Any metal from the precursor by itself grows at this compound face's rates, though it would soon cover the face, so such growth may be false. The precursor's carbon has no sink in the model's main runs, so any that stays shuts the face, and limits the growth by assumption. A lack of deposition by the precursor alone, or a window's upper end, is therefore no sign that it's stable. Only bare C atoms and chains become graphite, so any other fragments can jam the face, and delay that by over 100 K. RhCl3 (which is assumed to be as volatile as RhI3) leaves as fast as its vapour pressure in the model allows at 475 to 575 °C in rev-vdW-DF2; 550 to 650 °C in r²SCAN+rVV10; 525 to 600 °C in optB88-vdW. That rate is an upper bound, and the pressure can be several powers of ten off, so any etching, onset or end of growth there is unsure."}], "agreement": {"margin": 25.0, "all methods but RPBE": {"on_each_member's_sign": {"agree": 7, "disagree": 0}, "on_each_pair's_order": {"agree": 7, "disagree": 1, "too_close_to_tell": 13}}, "all methods": {"on_each_member's_sign": {"agree": 7, "disagree": 0}, "on_each_pair's_order": {"agree": 7, "disagree": 1, "too_close_to_tell": 13}}, "r²SCAN+rVV10 against rev-vdW-DF2": {"on_each_member's_sign": {"agree": 7, "disagree": 0}, "on_each_pair's_order": {"agree": 8, "disagree": 0, "too_close_to_tell": 13}, "mean_difference": 7.14, "mean_absolute_difference_as_percent_of_the_mean_size": 7.7, "mean_absolute_difference_in_changes_between_members_as_percent_of_their_mean_size": 84.6}, "optB88-vdW against rev-vdW-DF2": {"on_each_member's_sign": {"agree": 7, "disagree": 0}, "on_each_pair's_order": {"agree": 12, "disagree": 0, "too_close_to_tell": 9}, "mean_difference": 0.0, "mean_absolute_difference_as_percent_of_the_mean_size": 5.8, "mean_absolute_difference_in_changes_between_members_as_percent_of_their_mean_size": 61.5}, "RPBE against rev-vdW-DF2": {"on_each_member's_sign": {"agree": 4, "disagree": 0}, "on_each_pair's_order": {"agree": 4, "disagree": 0, "too_close_to_tell": 2}, "mean_difference": 106.0, "mean_absolute_difference_as_percent_of_the_mean_size": 26.7, "mean_absolute_difference_in_changes_between_members_as_percent_of_their_mean_size": 268.7}}}, {"quantity": "the lowest temperature at which the precursor by itself goes on depositing if its carbon can also become graphite with no barrier, in K", "methods_and_checks": ["Our own mean-field simulations of thermal ALD on one face of the film, every 25 °C from 50 to 650 °C, with rate constants from plane-wave DFT: rev-vdW-DF2's structures and vibrations, and each functional's single points. Doses are 10 Pa of the precursor for 2 s and 100 Pa of each co-reactant for 10 s. optB88-vdW is close kin to rev-vdW-DF2, and RPBE has no dispersion, which can give a molecule a false barrier to landing. The model has only the film's own surface and buries free carbon only where a quantity says so, so it can miss the decomposition that ends a real window. It assumes that by-products never return, so that an uphill cycle can run, that a dose of Si or B limits itself, and that just one layer of a compound film can react in a cycle, and mixes freely. It also assumes that H and a co-reactant's own species don't crowd the precursor's, though in DFT's layers they do. Many windows rest on that, so a note gives rev-vdW-DF2's value with shared crowding where it differs. Each cycle has its own list of steps, whose choice can change a carbon-bearing precursor's growth hundreds of times, and decide whether there is any. A full layer can jam, since a step's products need their whole size in it, which can give a false lack of growth. Growth counts as the film's where it's near its composition, the precursor doesn't go on depositing with its residues, and no one foreign solid stays favoured, with over one atom a nm² of its foreign elements on the face, through all the doses (in unlimited growth, the precursor's) of the last cycle, or of most of the last ones where they swing. One usually is after some dose, so a real film may be impure. Growth doesn't count as self-limited where a longer dose of the precursor, or of a co-reactant with Al or Zn, was found to raise the deposit steeply, to several layers. All four functionals put every checked deposition from a halide, a carbonyl or RuO4 too far uphill, by about half of its enthalpy's mean size, so a lack of growth, or etching, may be false even where they agree. This model missed our pass mark against published processes (70% of each outcome right, and temperatures within 50 K, better than guessing their median and 75% in order). So did an earlier version, whose cases guided its changes. It ran at its own doses, on flat faces, and is fitted to no case, but wasn't built blind to any. Growth counted, self-limited or not, at any temperature that the paper tried, unless one foreign solid stayed favoured. The figures are rev-vdW-DF2's. Its new cases are too few for a pass. Of 6 processes that grew the metal, it grew it in 3, but all of those are just old cases with one more dose. In 6 that grew an oxide or a nitride, it grew no metal, but nothing else either. For 7 precursors, its temperatures of decomposition were a mean 219 K from the published ones (42% of the absolute temperature; +162 K with its sign), or 120 K (23%; +40 K) if their carbon can become graphite, against 85 K for guessing their median. Many of the published ones are only upper bounds, and one is disputed. On the old cases, which are no test of the changes, it grew the metal in 19 of the 24 that did (RPBE in 4, and rev-vdW-DF2 in 2 if every adsorbate crowds every other), and wrongly in 3 of the 11 that didn't. It was off by 78 K (16%; +58 K) in 18 lowest reported temperatures of growth, against 47 K for guessing, and by 267 K (50%; +255 K) in 8 of decomposition, or 126 K (24%; +37 K) with graphite, against 86 K. Temperatures outside 50 to 650 °C count as those ends, and without graphite 9 of the 15 precursors didn't decompose below 650 °C. Most of the processes that grew the metal burn the ligands of Ru, Rh or Ir, and none confirms the model's growth from a chloride, or of a silicide or an aluminide. The model also missed our pass mark on published processes for Co, Cu, Ni, Pt, W and four nitrides, with no silicide or aluminide among them. They were listed beforehand, but the model was then changed after runs on closely related cycles, and a few weren't calculated. In rev-vdW-DF2 it grew the metal in 13 of 15 that did (7 if every adsorbate crowds every other, and 4 in RPBE), though two of those were only a Cu precursor's own decomposition. The count stayed at 13 until more of nitrogen's steps were added, which made it 14, but that came after these results had been seen, so the gain is no test. It grew the metal in just 2 of 12 more that had been set aside as poorer tests. It grew a conducting nitride in 2 of 10 that did, and only from 450 °C. Of 28 that gave an oxide, another nitride or nothing, it wrongly grew the conductor in 11 (4 with that crowding), and nothing in 14. With O₂ or O₃ as the only co-reactant, all 12 processes of Co, Cu, Ni and W really gave oxides, but it gave the metal in 7. It was off by a mean 122 K (23% of the absolute temperature; +89 K with its sign) in 11 lowest reported temperatures of growth, most of all on the nitrides, against 79 K for guessing their median. In 11 temperatures of decomposition, many only bounds and none on Cu or Ni, it was off by 264 K (51%; +264 K), or 135 K (26%; +84 K) with graphite, against 66 K. Those figures count as 650 °C the 2 that didn't grow below that, and the 7 that didn't decompose (1 with graphite)."], "members": [{"member": "Rh(C2H4)2Cp", "note": "No temperature can be given in RPBE. The precursor's carbon has no sink in the model's main runs, so any that stays shuts the face, and limits the growth by assumption. A lack of deposition by the precursor alone, or a window's upper end, is therefore no sign that it's stable. In the other limit, if its carbon can also become graphite with no barrier, which may be too easy, the precursor alone first goes on depositing at 425 °C in rev-vdW-DF2. Only bare C atoms and chains become graphite, so any other fragments can jam the face, and delay that by over 100 K.", "rev-vdW-DF2": 698.0, "r²SCAN+rVV10": 723.0, "optB88-vdW": 723.0}, {"member": "Rh(CH2CHCH2)(CO)2", "note": "With shared crowding, 623 K. The precursor's carbon has no sink in the model's main runs, so any that stays shuts the face, and limits the growth by assumption. A lack of deposition by the precursor alone, or a window's upper end, is therefore no sign that it's stable. In the other limit, if its carbon can also become graphite with no barrier, which may be too easy, the precursor alone first goes on depositing at 375 °C in rev-vdW-DF2. Only bare C atoms and chains become graphite, so any other fragments can jam the face, and delay that by over 100 K.", "rev-vdW-DF2": 648.0, "r²SCAN+rVV10": 723.0, "optB88-vdW": 648.0, "RPBE": 623.0}, {"member": "Rh(CH2CHCH2)3", "note": "No temperature can be given in RPBE. With shared crowding, 573 K. The precursor's carbon has no sink in the model's main runs, so any that stays shuts the face, and limits the growth by assumption. A lack of deposition by the precursor alone, or a window's upper end, is therefore no sign that it's stable. In the other limit, if its carbon can also become graphite with no barrier, which may be too easy, the precursor alone first goes on depositing at 325 °C in rev-vdW-DF2. Only bare C atoms and chains become graphite, so any other fragments can jam the face, and delay that by over 100 K.", "rev-vdW-DF2": 598.0, "r²SCAN+rVV10": 648.0, "optB88-vdW": 573.0}, {"member": "Rh(Me-amd)(CO)2", "note": "Any metal from the precursor by itself grows at this compound face's rates, though it would soon cover the face, so such growth may be false. As the precursor lands, a ligand already lets go of much of its hold on the metal, so its binding includes that, and its first barriers aren't those of the whole molecule. Whether a search finds such a form is partly chance, and can make similar precursors' binding differ by over 2 eV. The precursor's carbon has no sink in the model's main runs, so any that stays shuts the face, and limits the growth by assumption. A lack of deposition by the precursor alone, or a window's upper end, is therefore no sign that it's stable. In the other limit, if its carbon can also become graphite with no barrier, which may be too easy, the precursor alone first goes on depositing at 100 °C in rev-vdW-DF2. Only bare C atoms and chains become graphite, so any other fragments can jam the face, and delay that by over 100 K.", "rev-vdW-DF2": 373.0, "r²SCAN+rVV10": 373.0, "optB88-vdW": 348.0, "RPBE": 348.0}, {"member": "Rh(acac)(CO)2", "note": "No temperature can be given in rev-vdW-DF2, r²SCAN+rVV10, optB88-vdW and RPBE. The precursor's carbon has no sink in the model's main runs, so any that stays shuts the face, and limits the growth by assumption. A lack of deposition by the precursor alone, or a window's upper end, is therefore no sign that it's stable. In the other limit, if its carbon can also become graphite with no barrier, which may be too easy, the precursor alone still stops up to 650 °C in rev-vdW-DF2. Other residues, or fragments that don't reach bare C, can still shut the face, so that is no sign of stability either. Near or below the simulated amounts of O*, DFT's layers rebuild the face or react, so their saturation is unsure, and a real face may go on reacting."}, {"member": "Rh(acac)3", "note": "No temperature can be given in rev-vdW-DF2, r²SCAN+rVV10, optB88-vdW and RPBE. The precursor's carbon has no sink in the model's main runs, so any that stays shuts the face, and limits the growth by assumption. A lack of deposition by the precursor alone, or a window's upper end, is therefore no sign that it's stable. In the other limit, if its carbon can also become graphite with no barrier, which may be too easy, the precursor alone still stops up to 650 °C in rev-vdW-DF2. Other residues, or fragments that don't reach bare C, can still shut the face, so that is no sign of stability either."}, {"member": "RhCp(CO)2", "note": "With shared crowding, 773 K. The precursor's carbon has no sink in the model's main runs, so any that stays shuts the face, and limits the growth by assumption. A lack of deposition by the precursor alone, or a window's upper end, is therefore no sign that it's stable. In the other limit, if its carbon can also become graphite with no barrier, which may be too easy, the precursor alone first goes on depositing at 475 °C in rev-vdW-DF2. Only bare C atoms and chains become graphite, so any other fragments can jam the face, and delay that by over 100 K.", "rev-vdW-DF2": 748.0, "r²SCAN+rVV10": 748.0, "optB88-vdW": 773.0, "RPBE": 723.0}, {"member": "[RhCl(CO)2]2", "note": "Any metal from the precursor by itself grows at this compound face's rates, though it would soon cover the face, so such growth may be false. The precursor's carbon has no sink in the model's main runs, so any that stays shuts the face, and limits the growth by assumption. A lack of deposition by the precursor alone, or a window's upper end, is therefore no sign that it's stable. Only bare C atoms and chains become graphite, so any other fragments can jam the face, and delay that by over 100 K. RhCl3 (which is assumed to be as volatile as RhI3) leaves as fast as its vapour pressure in the model allows at 475 to 575 °C in rev-vdW-DF2; 550 to 650 °C in r²SCAN+rVV10; 525 to 600 °C in optB88-vdW. That rate is an upper bound, and the pressure can be several powers of ten off, so any etching, onset or end of growth there is unsure.", "rev-vdW-DF2": 523.0, "r²SCAN+rVV10": 573.0, "optB88-vdW": 548.0, "RPBE": 498.0}], "agreement": {"margin": 25.0, "all methods but RPBE": {"on_each_member's_sign": {"agree": 6, "disagree": 0}, "on_each_pair's_order": {"agree": 11, "disagree": 0, "too_close_to_tell": 4}}, "all methods": {"on_each_member's_sign": {"agree": 6, "disagree": 0}, "on_each_pair's_order": {"agree": 11, "disagree": 0, "too_close_to_tell": 4}}, "r²SCAN+rVV10 against rev-vdW-DF2": {"on_each_member's_sign": {"agree": 6, "disagree": 0}, "on_each_pair's_order": {"agree": 12, "disagree": 0, "too_close_to_tell": 3}, "mean_difference": 33.3, "mean_absolute_difference_as_percent_of_the_mean_size": 5.6, "mean_absolute_difference_in_changes_between_members_as_percent_of_their_mean_size": 22.4}, "optB88-vdW against rev-vdW-DF2": {"on_each_member's_sign": {"agree": 6, "disagree": 0}, "on_each_pair's_order": {"agree": 14, "disagree": 0, "too_close_to_tell": 1}, "mean_difference": 4.17, "mean_absolute_difference_as_percent_of_the_mean_size": 3.5, "mean_absolute_difference_in_changes_between_members_as_percent_of_their_mean_size": 17.3}, "RPBE against rev-vdW-DF2": {"on_each_member's_sign": {"agree": 4, "disagree": 0}, "on_each_pair's_order": {"agree": 6, "disagree": 0}, "mean_difference": -25.0, "mean_absolute_difference_as_percent_of_the_mean_size": 4.4, "mean_absolute_difference_in_changes_between_members_as_percent_of_their_mean_size": 0.0}}}, {"quantity": "the width of the film's window of self-limited growth up to 400 °C, in K (25 for each temperature in it)", "methods_and_checks": ["Our own mean-field simulations of thermal ALD on one face of the film, every 25 °C from 50 to 650 °C, with rate constants from plane-wave DFT: rev-vdW-DF2's structures and vibrations, and each functional's single points. Doses are 10 Pa of the precursor for 2 s and 100 Pa of each co-reactant for 10 s. optB88-vdW is close kin to rev-vdW-DF2, and RPBE has no dispersion, which can give a molecule a false barrier to landing. The model has only the film's own surface and buries free carbon only where a quantity says so, so it can miss the decomposition that ends a real window. It assumes that by-products never return, so that an uphill cycle can run, that a dose of Si or B limits itself, and that just one layer of a compound film can react in a cycle, and mixes freely. It also assumes that H and a co-reactant's own species don't crowd the precursor's, though in DFT's layers they do. Many windows rest on that, so a note gives rev-vdW-DF2's value with shared crowding where it differs. Each cycle has its own list of steps, whose choice can change a carbon-bearing precursor's growth hundreds of times, and decide whether there is any. A full layer can jam, since a step's products need their whole size in it, which can give a false lack of growth. Growth counts as the film's where it's near its composition, the precursor doesn't go on depositing with its residues, and no one foreign solid stays favoured, with over one atom a nm² of its foreign elements on the face, through all the doses (in unlimited growth, the precursor's) of the last cycle, or of most of the last ones where they swing. One usually is after some dose, so a real film may be impure. Growth doesn't count as self-limited where a longer dose of the precursor, or of a co-reactant with Al or Zn, was found to raise the deposit steeply, to several layers. All four functionals put every checked deposition from a halide, a carbonyl or RuO4 too far uphill, by about half of its enthalpy's mean size, so a lack of growth, or etching, may be false even where they agree. This model missed our pass mark against published processes (70% of each outcome right, and temperatures within 50 K, better than guessing their median and 75% in order). So did an earlier version, whose cases guided its changes. It ran at its own doses, on flat faces, and is fitted to no case, but wasn't built blind to any. Growth counted, self-limited or not, at any temperature that the paper tried, unless one foreign solid stayed favoured. The figures are rev-vdW-DF2's. Its new cases are too few for a pass. Of 6 processes that grew the metal, it grew it in 3, but all of those are just old cases with one more dose. In 6 that grew an oxide or a nitride, it grew no metal, but nothing else either. For 7 precursors, its temperatures of decomposition were a mean 219 K from the published ones (42% of the absolute temperature; +162 K with its sign), or 120 K (23%; +40 K) if their carbon can become graphite, against 85 K for guessing their median. Many of the published ones are only upper bounds, and one is disputed. On the old cases, which are no test of the changes, it grew the metal in 19 of the 24 that did (RPBE in 4, and rev-vdW-DF2 in 2 if every adsorbate crowds every other), and wrongly in 3 of the 11 that didn't. It was off by 78 K (16%; +58 K) in 18 lowest reported temperatures of growth, against 47 K for guessing, and by 267 K (50%; +255 K) in 8 of decomposition, or 126 K (24%; +37 K) with graphite, against 86 K. Temperatures outside 50 to 650 °C count as those ends, and without graphite 9 of the 15 precursors didn't decompose below 650 °C. Most of the processes that grew the metal burn the ligands of Ru, Rh or Ir, and none confirms the model's growth from a chloride, or of a silicide or an aluminide. The model also missed our pass mark on published processes for Co, Cu, Ni, Pt, W and four nitrides, with no silicide or aluminide among them. They were listed beforehand, but the model was then changed after runs on closely related cycles, and a few weren't calculated. In rev-vdW-DF2 it grew the metal in 13 of 15 that did (7 if every adsorbate crowds every other, and 4 in RPBE), though two of those were only a Cu precursor's own decomposition. The count stayed at 13 until more of nitrogen's steps were added, which made it 14, but that came after these results had been seen, so the gain is no test. It grew the metal in just 2 of 12 more that had been set aside as poorer tests. It grew a conducting nitride in 2 of 10 that did, and only from 450 °C. Of 28 that gave an oxide, another nitride or nothing, it wrongly grew the conductor in 11 (4 with that crowding), and nothing in 14. With O₂ or O₃ as the only co-reactant, all 12 processes of Co, Cu, Ni and W really gave oxides, but it gave the metal in 7. It was off by a mean 122 K (23% of the absolute temperature; +89 K with its sign) in 11 lowest reported temperatures of growth, most of all on the nitrides, against 79 K for guessing their median. In 11 temperatures of decomposition, many only bounds and none on Cu or Ni, it was off by 264 K (51%; +264 K), or 135 K (26%; +84 K) with graphite, against 66 K. Those figures count as 650 °C the 2 that didn't grow below that, and the 7 that didn't decompose (1 with graphite)."], "members": [{"member": "Rh(C2H4)2Cp", "note": "With shared crowding, 75 K. The model keeps such atoms on top, for another dose to remove, so a real film may be less pure, or that solid. The precursor's carbon has no sink in the model's main runs, so any that stays shuts the face, and limits the growth by assumption. A lack of deposition by the precursor alone, or a window's upper end, is therefore no sign that it's stable. In the other limit, if its carbon can also become graphite with no barrier, which may be too easy, the precursor alone first goes on depositing at 425 °C in rev-vdW-DF2. Only bare C atoms and chains become graphite, so any other fragments can jam the face, and delay that by over 100 K.", "RPBE": 0.0}, {"member": "Rh(CH2CHCH2)(CO)2", "note": "With shared crowding, 150 K. At 300 °C rev-vdW-DF2 favours solid C after Rh(CH2CHCH2)(CO)2, by 1.91 eV an atom; and C after AlI3, by 1.90 eV an atom. The model keeps such atoms on top, for another dose to remove, so a real film may be less pure, or that solid. The precursor's carbon has no sink in the model's main runs, so any that stays shuts the face, and limits the growth by assumption. A lack of deposition by the precursor alone, or a window's upper end, is therefore no sign that it's stable. In the other limit, if its carbon can also become graphite with no barrier, which may be too easy, the precursor alone first goes on depositing at 375 °C in rev-vdW-DF2. Only bare C atoms and chains become graphite, so any other fragments can jam the face, and delay that by over 100 K."}, {"member": "Rh(CH2CHCH2)3", "note": "With shared crowding, 0 K. The model keeps such atoms on top, for another dose to remove, so a real film may be less pure, or that solid. The precursor's carbon has no sink in the model's main runs, so any that stays shuts the face, and limits the growth by assumption. A lack of deposition by the precursor alone, or a window's upper end, is therefore no sign that it's stable. In the other limit, if its carbon can also become graphite with no barrier, which may be too easy, the precursor alone first goes on depositing at 325 °C in rev-vdW-DF2. Only bare C atoms and chains become graphite, so any other fragments can jam the face, and delay that by over 100 K.", "rev-vdW-DF2": 300.0, "RPBE": 0.0}, {"member": "Rh(Me-amd)(CO)2", "note": "Any metal from the precursor by itself grows at this compound face's rates, though it would soon cover the face, so such growth may be false. As the precursor lands, a ligand already lets go of much of its hold on the metal, so its binding includes that, and its first barriers aren't those of the whole molecule. Whether a search finds such a form is partly chance, and can make similar precursors' binding differ by over 2 eV. The precursor's carbon has no sink in the model's main runs, so any that stays shuts the face, and limits the growth by assumption. A lack of deposition by the precursor alone, or a window's upper end, is therefore no sign that it's stable. In the other limit, if its carbon can also become graphite with no barrier, which may be too easy, the precursor alone first goes on depositing at 100 °C in rev-vdW-DF2. Only bare C atoms and chains become graphite, so any other fragments can jam the face, and delay that by over 100 K.", "rev-vdW-DF2": 0.0, "r²SCAN+rVV10": 0.0, "optB88-vdW": 0.0, "RPBE": 0.0}, {"member": "Rh(acac)(CO)2", "note": "The precursor's carbon has no sink in the model's main runs, so any that stays shuts the face, and limits the growth by assumption. A lack of deposition by the precursor alone, or a window's upper end, is therefore no sign that it's stable. In the other limit, if its carbon can also become graphite with no barrier, which may be too easy, the precursor alone still stops up to 650 °C in rev-vdW-DF2. Other residues, or fragments that don't reach bare C, can still shut the face, so that is no sign of stability either. Near or below the simulated amounts of O*, DFT's layers rebuild the face or react, so their saturation is unsure, and a real face may go on reacting.", "rev-vdW-DF2": 0.0, "r²SCAN+rVV10": 0.0, "optB88-vdW": 0.0, "RPBE": 0.0}, {"member": "Rh(acac)3", "note": "The precursor's carbon has no sink in the model's main runs, so any that stays shuts the face, and limits the growth by assumption. A lack of deposition by the precursor alone, or a window's upper end, is therefore no sign that it's stable. In the other limit, if its carbon can also become graphite with no barrier, which may be too easy, the precursor alone still stops up to 650 °C in rev-vdW-DF2. Other residues, or fragments that don't reach bare C, can still shut the face, so that is no sign of stability either.", "rev-vdW-DF2": 0.0, "r²SCAN+rVV10": 0.0, "optB88-vdW": 0.0, "RPBE": 0.0}, {"member": "RhCl3", "note": "With shared crowding, 0 K. Any metal from the precursor by itself grows at this compound face's rates, though it would soon cover the face, so such growth may be false. In rev-vdW-DF2, if it is as volatile as RhI3, RhCl3's dose is over 10,000 times its vapour pressure at 50 to 575 °C, so it would probably just condense there. The model doesn't let it, so any growth there may be false. Near or below the simulated amounts of Cl*, DFT's layers rebuild the face or react, so their saturation is unsure, and a real face may go on reacting.", "RPBE": 0.0}, {"member": "RhCp(CO)2", "note": "With shared crowding, 100 K. The model keeps such atoms on top, for another dose to remove, so a real film may be less pure, or that solid. The precursor's carbon has no sink in the model's main runs, so any that stays shuts the face, and limits the growth by assumption. A lack of deposition by the precursor alone, or a window's upper end, is therefore no sign that it's stable. In the other limit, if its carbon can also become graphite with no barrier, which may be too easy, the precursor alone first goes on depositing at 475 °C in rev-vdW-DF2. Only bare C atoms and chains become graphite, so any other fragments can jam the face, and delay that by over 100 K."}, {"member": "RhF6", "note": "With shared crowding, 0 K. The model keeps such atoms on top, for another dose to remove, so a real film may be less pure, or that solid. That rate is an upper bound, and the pressure can be several powers of ten off, so any etching, onset or end of growth there is unsure. At 325 to 375 °C in rev-vdW-DF2; 325 to 400 °C in optB88-vdW the cycles don't settle, but swing, and their mean is given. Such swings need the model's uniform layer, and may not be real. In rev-vdW-DF2 at 325 to 375 °C a dose converts or removes nearly all of the main solid in the one layer within reach, so with a deeper reach it might go on. Near or below the simulated amounts of F*, DFT's layers rebuild the face or react, so their saturation is unsure, and a real face may go on reacting."}, {"member": "RhH(PF3)4", "note": "Any metal from the precursor by itself grows at this compound face's rates, though it would soon cover the face, so such growth may be false. That rate is an upper bound, and the pressure can be several powers of ten off, so any etching, onset or end of growth there is unsure. Growth counts as self-limited at 575 to 650 °C in r²SCAN+rVV10, though it's unlimited at a lower temperature. Only thresholds tell the two apart, so it may still rise in step with the dose.", "rev-vdW-DF2": 0.0, "r²SCAN+rVV10": 0.0, "optB88-vdW": 0.0, "RPBE": 0.0}, {"member": "[RhCl(CO)2]2", "note": "With shared crowding, 100 K. Any metal from the precursor by itself grows at this compound face's rates, though it would soon cover the face, so such growth may be false. The precursor's carbon has no sink in the model's main runs, so any that stays shuts the face, and limits the growth by assumption. A lack of deposition by the precursor alone, or a window's upper end, is therefore no sign that it's stable. Only bare C atoms and chains become graphite, so any other fragments can jam the face, and delay that by over 100 K. RhCl3 (which is assumed to be as volatile as RhI3) leaves as fast as its vapour pressure in the model allows at 475 to 575 °C in rev-vdW-DF2; 550 to 650 °C in r²SCAN+rVV10; 525 to 600 °C in optB88-vdW. That rate is an upper bound, and the pressure can be several powers of ten off, so any etching, onset or end of growth there is unsure. Growth counts as self-limited at 375 °C in r²SCAN+rVV10, but may not be saturated, since at up to 100 K less the deposit rises steeply with a longer dose. In rev-vdW-DF2 at 325 to 400 °C a dose converts or removes nearly all of the main solid in the one layer within reach, so with a deeper reach it might go on."}, {"member": "[RhCl(PF3)2]2", "note": "The model keeps such atoms on top, for another dose to remove, so a real film may be less pure, or that solid. Any metal from the precursor by itself grows at this compound face's rates, though it would soon cover the face, so such growth may be false. AlF3 leaves as fast as its vapour pressure in the model allows at 500 to 575 °C in r²SCAN+rVV10; 425 to 450 °C in optB88-vdW. That rate is an upper bound, and the pressure can be several powers of ten off, so any etching, onset or end of growth there is unsure. Growth counts as self-limited at 450 to 475 °C in optB88-vdW; 450 to 475 °C in RPBE, though it's unlimited at a lower temperature. Only thresholds tell the two apart, so it may still rise in step with the dose. In rev-vdW-DF2 at 325 to 400 °C a dose converts or removes nearly all of the main solid in the one layer within reach, so with a deeper reach it might go on."}]}]}